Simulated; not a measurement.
{"series": "Reactions of Pt(acac)2 in the gas: abstraction at C–H", "what_changes": "the other molecule", "about": "These values are gathered from the members' own records, and the series may have further members that aren't given here. A pair of members is compared in the methods that have both. The methods disagree on it if two put it in opposite orders, each by more than any stated margin, and it's otherwise too close to tell if one is within that margin. Signs are counted likewise. A percentage is null where the mean size is within the margin. Agreement between methods doesn't show that they're right.", "quantities": [{"quantity": "the reaction's enthalpy at 298 K, in kJ/mol", "methods_and_checks": ["Single points in def2-TZVPD in PySCF, on ωB97X-D3(BJ) structures (or in a few cases ωB97X-V's) that the learned potential OrbMol-v2 proposed, with harmonic thermal terms. Each is one reaction of free molecules in the gas, which was listed by rule, and the pair may react faster in another way. Against measurements on small molecules, ωB97M-V missed three of our five marks. Its reaction enthalpies are off by 7 kJ/mol on average (8%) in 27 cases with no transition metal, which passed, and by 20 (24%) in 14 with one, which missed. Its 16 rates of abstraction are off threefold on average, which passed. Its 12 other rates are off twentyfold, and their changes between like cases by 106%, which missed. The worst are its only two of transition metals: Ti(NMe2)4 with NH3 is ten million times too slow, for no known reason, and Fe(CO)4 with H2, which changes spin, 20,000 times too fast. Its 20 activation energies are off by 7 kJ/mol (42%), which missed. In that order CCSD(T), which lacks that Ti case, is off by 6%, 16%, elevenfold, eightfold and 21%. Four more cases have no calculated rate. Nearly all the rates are of silanes and germanes, and none is of Mo, W, Ru, Rh or Ir, nor of an exchange between centres, a silylation, an addition to an oxo or a transfer of O."], "members": [{"member": "Pt(acac)2 + CH3 → Pt(CH3C(O)CHC(CH2)O)(acac) + CH4 (acac is acetylacetonate, C5H7O2)", "ωB97M-V": -43.4, "PW6B95-D3(BJ)": -52.6, "PBE0-D3(BJ)": -48.1, "r²SCAN-D4": -51.3}, {"member": "Pt(acac)2 + Cl → Pt(CH3C(O)CHC(CH2)O)(acac) + HCl (acac is acetylacetonate, C5H7O2)", "note": "Its own record has doubts.", "ωB97M-V": -35.9, "PW6B95-D3(BJ)": -42.1, "PBE0-D3(BJ)": -44.7, "r²SCAN-D4": -59.5}, {"member": "Pt(acac)2 + H → Pt(CH3C(O)CHC(CH2)O)(acac) + H2 (acac is acetylacetonate, C5H7O2)", "ωB97M-V": -35.8, "PW6B95-D3(BJ)": -44.4, "PBE0-D3(BJ)": -37.0, "r²SCAN-D4": -60.1}, {"member": "Pt(acac)2 + NH2 → Pt(CH3C(O)CHC(CH2)O)(acac) + NH3 (acac is acetylacetonate, C5H7O2)", "ωB97M-V": -51.7, "PW6B95-D3(BJ)": -57.7, "PBE0-D3(BJ)": -56.6, "r²SCAN-D4": -61.5}, {"member": "Pt(acac)2 + O → Pt(CH3C(O)CHC(CH2)O)(acac) + OH (acac is acetylacetonate, C5H7O2) (O as a triplet)", "ωB97M-V": -34.4, "PW6B95-D3(BJ)": -39.4, "PBE0-D3(BJ)": -44.6, "r²SCAN-D4": -66.3}, {"member": "Pt(acac)2 + OH → Pt(CH3C(O)CHC(CH2)O)(acac) + H2O (acac is acetylacetonate, C5H7O2)", "ωB97M-V": -94.3, "PW6B95-D3(BJ)": -99.8, "PBE0-D3(BJ)": -99.9, "r²SCAN-D4": -109.7}], "agreement": {"margin": 4.0, "all methods": {"on_each_member's_sign": {"agree": 6, "disagree": 0}, "on_each_pair's_order": {"agree": 6, "disagree": 5, "too_close_to_tell": 4}}, "PW6B95-D3(BJ) against ωB97M-V": {"on_each_member's_sign": {"agree": 6, "disagree": 0}, "on_each_pair's_order": {"agree": 12, "disagree": 0, "too_close_to_tell": 3}, "mean_difference": -6.75, "mean_absolute_difference_as_percent_of_the_mean_size": 13.7, "mean_absolute_difference_in_changes_between_members_as_percent_of_their_mean_size": 8.6}, "PBE0-D3(BJ) against ωB97M-V": {"on_each_member's_sign": {"agree": 6, "disagree": 0}, "on_each_pair's_order": {"agree": 10, "disagree": 0, "too_close_to_tell": 5}, "mean_difference": -5.9, "mean_absolute_difference_as_percent_of_the_mean_size": 12.0, "mean_absolute_difference_in_changes_between_members_as_percent_of_their_mean_size": 16.4}, "r²SCAN-D4 against ωB97M-V": {"on_each_member's_sign": {"agree": 6, "disagree": 0}, "on_each_pair's_order": {"agree": 6, "disagree": 4, "too_close_to_tell": 5}, "mean_difference": -18.8, "mean_absolute_difference_as_percent_of_the_mean_size": 38.2, "mean_absolute_difference_in_changes_between_members_as_percent_of_their_mean_size": 48.4}}}, {"quantity": "the enthalpy of the fastest path's highest saddle over the free reactants at 298 K, in kJ/mol", "methods_and_checks": ["Single points in def2-TZVPD in PySCF, on ωB97X-D3(BJ) structures (or in a few cases ωB97X-V's) that the learned potential OrbMol-v2 proposed, with harmonic thermal terms. Each is one reaction of free molecules in the gas, which was listed by rule, and the pair may react faster in another way. Against measurements on small molecules, ωB97M-V missed three of our five marks. Its reaction enthalpies are off by 7 kJ/mol on average (8%) in 27 cases with no transition metal, which passed, and by 20 (24%) in 14 with one, which missed. Its 16 rates of abstraction are off threefold on average, which passed. Its 12 other rates are off twentyfold, and their changes between like cases by 106%, which missed. The worst are its only two of transition metals: Ti(NMe2)4 with NH3 is ten million times too slow, for no known reason, and Fe(CO)4 with H2, which changes spin, 20,000 times too fast. Its 20 activation energies are off by 7 kJ/mol (42%), which missed. In that order CCSD(T), which lacks that Ti case, is off by 6%, 16%, elevenfold, eightfold and 21%. Four more cases have no calculated rate. Nearly all the rates are of silanes and germanes, and none is of Mo, W, Ru, Rh or Ir, nor of an exchange between centres, a silylation, an addition to an oxo or a transfer of O."], "members": [{"member": "Pt(acac)2 + CH3 → Pt(CH3C(O)CHC(CH2)O)(acac) + CH4 (acac is acetylacetonate, C5H7O2)", "ωB97M-V": 39.9, "PW6B95-D3(BJ)": 28.3, "PBE0-D3(BJ)": 22.9, "r²SCAN-D4": 20.9}, {"member": "Pt(acac)2 + Cl → Pt(CH3C(O)CHC(CH2)O)(acac) + HCl (acac is acetylacetonate, C5H7O2)", "note": "Its own record has doubts.", "ωB97M-V": -8.9, "PW6B95-D3(BJ)": -26.3, "PBE0-D3(BJ)": -36.4, "r²SCAN-D4": -55.6}, {"member": "Pt(acac)2 + H → Pt(CH3C(O)CHC(CH2)O)(acac) + H2 (acac is acetylacetonate, C5H7O2)", "ωB97M-V": 29.9, "PW6B95-D3(BJ)": 19.0, "PBE0-D3(BJ)": 14.8, "r²SCAN-D4": -3.6}, {"member": "Pt(acac)2 + NH2 → Pt(CH3C(O)CHC(CH2)O)(acac) + NH3 (acac is acetylacetonate, C5H7O2)", "ωB97M-V": 26.9, "PW6B95-D3(BJ)": 17.5, "PBE0-D3(BJ)": 9.2, "r²SCAN-D4": 0.6}, {"member": "Pt(acac)2 + O → Pt(CH3C(O)CHC(CH2)O)(acac) + OH (acac is acetylacetonate, C5H7O2) (O as a triplet)", "ωB97M-V": 18.9, "PW6B95-D3(BJ)": 5.8, "PBE0-D3(BJ)": -3.0, "r²SCAN-D4": -28.5}, {"member": "Pt(acac)2 + OH → Pt(CH3C(O)CHC(CH2)O)(acac) + H2O (acac is acetylacetonate, C5H7O2)", "ωB97M-V": -3.9, "PW6B95-D3(BJ)": -14.0, "PBE0-D3(BJ)": -19.8, "r²SCAN-D4": -33.7}], "agreement": {"margin": 4.0, "all methods": {"on_each_member's_sign": {"agree": 2, "disagree": 1, "too_close_to_tell": 3}, "on_each_pair's_order": {"agree": 14, "disagree": 1}}, "PW6B95-D3(BJ) against ωB97M-V": {"on_each_member's_sign": {"agree": 5, "disagree": 0, "too_close_to_tell": 1}, "on_each_pair's_order": {"agree": 14, "disagree": 0, "too_close_to_tell": 1}, "mean_difference": -12.1, "mean_absolute_difference_as_percent_of_the_mean_size": 56.5, "mean_absolute_difference_in_changes_between_members_as_percent_of_their_mean_size": 14.1}, "PBE0-D3(BJ) against ωB97M-V": {"on_each_member's_sign": {"agree": 4, "disagree": 0, "too_close_to_tell": 2}, "on_each_pair's_order": {"agree": 14, "disagree": 0, "too_close_to_tell": 1}, "mean_difference": -19.2, "mean_absolute_difference_as_percent_of_the_mean_size": 89.6, "mean_absolute_difference_in_changes_between_members_as_percent_of_their_mean_size": 22.8}, "r²SCAN-D4 against ωB97M-V": {"on_each_member's_sign": {"agree": 2, "disagree": 1, "too_close_to_tell": 3}, "on_each_pair's_order": {"agree": 14, "disagree": 0, "too_close_to_tell": 1}, "mean_difference": -33.8, "mean_absolute_difference_as_percent_of_the_mean_size": 157.9, "mean_absolute_difference_in_changes_between_members_as_percent_of_their_mean_size": 58.5}}}]}